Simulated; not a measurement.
{"formula": "ZrTcSb", "space_group": "I4/mmm", "property": "plasma frequency and Fermi velocity", "method": {"name": "r²SCAN", "program": "The DFT code and BoltzTraP2 26.3.1", "known_error": "In our tests on 28 metals, its plasma frequencies missed the measured ones by 13% in the median and were mostly too high, most of all in the magnets Fe and FeSn, at 1.7 and 2.6 times the measured."}, "notes": ["BoltzTraP2 interpolated the bands from 387 irreducible k-points. The sums over the Fermi surface are at 300 K, without spin–orbit coupling. The plasma frequency is Drude's, unscreened. All electrons are taken to have one mean free path λ, which isn't calculated. Correlations that make electrons heavier are left out."], "values": {"plasma_frequency_eV": 3.68, "rms_fermi_velocity_1e5_m_per_s": 3.89, "resistivity_times_mean_free_path_1e-16_ohm_m2": 15.4, "lowest_plasma_frequency_eV": 2.42, "highest_plasma_frequency_eV": 4.17, "resistivity_times_mean_free_path_along_best_axis_1e-16_ohm_m2": 12.1, "resistivity_times_mean_free_path_along_worst_axis_1e-16_ohm_m2": 33.7}, "structure": {"cell": {"a": 4.319, "c": 13.176}, "sites": [["Zr", "4e", 0, 0, 0.1348], ["Tc", "4c", 0, 0.5, 0], ["Sb", "4e", 0, 0, 0.3661]], "relaxed_in": "r²SCAN", "starting_structure": "a guess, made by putting other elements into another crystal's structure, and relaxing or resizing it with learned potentials"}, "ground_state": {"method": "r²SCAN", "program": "dft", "energy_above_hull_meV_per_atom": 0, "magnetic_order": "none"}, "notes_on_the_results": {"notes": ["The plasma frequency is 4.17 eV in the ab plane and 2.42 along c, with a root mean square of 3.68. On their own k-mesh, these sums have 0.70 states per eV and atom at the Fermi level.", "The resistivity times λ is 12.1 × 10⁻¹⁶ Ω m² in the ab plane and 33.7 along c, with a harmonic mean of 15.4."]}, "run_times": {"this_property": ["r²SCAN single point with band energies, 2 runs (6 atoms, 400 k-points): 12 s (bands at 65 k-points) and 18 s (bands at 161 k-points) on 4 vCPUs (Intel Xeon).", "r²SCAN single point with band energies, 3 runs (6 atoms, 400 k-points): from 4 s (bands at 320 k-points) to 28 s (bands at 387 k-points) on 16 vCPUs, summing to 37 s.", "BoltzTraP2, band interpolation and Boltzmann transport, 3 runs (6 atoms): from 3 s (4 bands, 65 irreducible k-points) to 6 s (5 bands, 387 irreducible k-points) on 4 vCPUs (AMD EPYC), summing to 13 s.", "Together these used 13 vCPU-minutes."]}}